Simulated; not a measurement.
{"title": "Ordered monolayers of R–NH₂ (R = octadecyl) on bare TiN(100)", "method": "Plane-wave PAW DFT in VASP 6.6.1, at 0 K with no vibrations. rev-vdW-DF2 relaxed the structures, and r²SCAN+rVV10, optB88-vdW and BEEF-vdW are single points on those. The three vdW-DFs use VASP's recommended PAW datasets at 500 eV, and r²SCAN+rVV10 harder ones at 600 eV. The single points have real-space projectors, a dipole correction and on a metal a finer mesh of k-points than the relaxations. Smearing is Gaussian, of 0.15 eV on a metal and otherwise 0.03, and energies are extrapolated to none. At each density, rigid molecules with extended chains were packed from random starts, the learned potential PET-MAD-S with D3 relaxed and varied the best of those, and DFT relaxed the lowest few. The free molecule is the lowest of up to four conformers, with its chain extended.", "known_errors": "This kind of calculation missed our marks against measured monolayers, each of which was compared at its measured density, or else at the one with the lowest energy per molecule. For 33 layers the change of work function was off by 0.5 to 0.6 eV (69 to 87%, by the functional), mostly too negative, which is about as poor as guessing one value. Only 8 of those were measured from a clean face, and there rev-vdW-DF2 was off by 0.4 eV (56%). The tilts of 22 were off by 23° (109%), mostly too large. The thicknesses of 13 were off by 18%, and the densities of 18 by 19%, both mostly too small. The energies are unchecked. A second, harder search of 55 random layers found a packing over 0.1 eV lower for 3 of them, by up to 0.3 eV (16%). It moved their changes of work function, which depend strongly on the packing, by about 0.14 eV (12%) on average, and by up to 1.6 eV. Finer k-points moved 16 layers' energies by at most 0.02 eV (0.3% on average). The layer is a perfect crystal with at most three molecules in its cell, on a flat face. So small a cell can space the heads unevenly, which overstates a layer's crowding. A real layer has disordered chains, domains and pinholes, and may rebuild the face, as thiolates do on Cu, Ag and Au by binding adatoms. The search started from the stated form of the head, with acidic protons free to move, so another form may be lower. No barrier to forming the layer, or to its falling apart, was calculated. The energies leave out the entropy that a gas loses on binding, and any solvent, so they don't by themselves say which density forms. ", "face": {"name": "bare TiN(100)", "made": "The slab was cut from the bulk crystal, with 4 atomic layers. The lowest 2 are held at the bulk's places. It keeps the lattice constants of r²SCAN+rVV10, and was relaxed again in each layer's own cell."}, "molecule": {"formula": "C₁₈H₃₉N", "smiles": "NCCCCCCCCCCCCCCCCCC", "R": "octadecyl"}, "equation": "R–NH₂ → RNH₂*", "notation": "* marks what is on the face, and a negative energy is downhill from the clean face and the gas. A tilt is from the face's normal, and the thickness runs from the clean face's highest atom to each molecule's highest, both other than H, and is averaged over the cell's molecules. The change of work function is that of the vacuum level over the face, against that under the slab.", "layers": [{"molecules_per_nm²": 4.48, "area_per_molecule_Å²": 22.3, "molecules_in_the_cell": 2, "k_points": "4×10", "energy_of_the_equation_per_molecule_eV": {"rev-vdW-DF2": -2.3, "r²SCAN+rVV10": -2.4, "optB88-vdW": -2.96, "BEEF-vdW": -1.74}, "energy_per_area_in_rev-vdW-DF2_eV_per_nm²": -10.3, "change_of_work_function_eV": {"r²SCAN+rVV10": -1.84}, "work_function_of_the_clean_slab_eV": {"rev-vdW-DF2": 3.19, "r²SCAN+rVV10": 2.78, "optB88-vdW": 3.19, "BEEF-vdW": 3.14}, "tilt_of_each_tail_degrees": [38, 37], "thickness_Å": 20.4, "gauche_bonds_within_the_cell's_tails": 0, "each_molecule's_bonds_to_the_face_Å": ["N–Ti 2.38", "N–Ti 2.33"], "packings_relaxed_with_the_potential": 80, "DFT's_other_packings_above_it_eV_per_molecule": [0.01, 0.15]}, {"molecules_per_nm²": 3.74, "area_per_molecule_Å²": 26.8, "molecules_in_the_cell": 1, "k_points": "7×10", "energy_of_the_equation_per_molecule_eV": {"rev-vdW-DF2": -2.31, "r²SCAN+rVV10": -2.46, "optB88-vdW": -2.98, "BEEF-vdW": -1.65}, "energy_per_area_in_rev-vdW-DF2_eV_per_nm²": -8.6, "change_of_work_function_eV": {"r²SCAN+rVV10": -1.5}, "work_function_of_the_clean_slab_eV": {"rev-vdW-DF2": 3.2, "r²SCAN+rVV10": 2.8, "optB88-vdW": 3.21, "BEEF-vdW": 3.15}, "tilt_of_each_tail_degrees": [51], "thickness_Å": 16.6, "gauche_bonds_within_the_cell's_tails": 0, "each_molecule's_bonds_to_the_face_Å": ["N–Ti 2.34"], "packings_relaxed_with_the_potential": 75, "DFT's_other_packings_above_it_eV_per_molecule": [0.0, 0.1]}, {"molecules_per_nm²": 3.2, "area_per_molecule_Å²": 31.2, "molecules_in_the_cell": 2, "k_points": "5×6", "energy_of_the_equation_per_molecule_eV": {"rev-vdW-DF2": -2.35, "r²SCAN+rVV10": -2.51, "optB88-vdW": -3.0, "BEEF-vdW": -1.69}, "energy_per_area_in_rev-vdW-DF2_eV_per_nm²": -7.5, "change_of_work_function_eV": {"r²SCAN+rVV10": -1.59}, "work_function_of_the_clean_slab_eV": {"rev-vdW-DF2": 3.19, "r²SCAN+rVV10": 2.79, "optB88-vdW": 3.2, "BEEF-vdW": 3.14}, "tilt_of_each_tail_degrees": [57, 56], "thickness_Å": 14.6, "gauche_bonds_within_the_cell's_tails": 0, "each_molecule's_bonds_to_the_face_Å": ["N–Ti 2.31", "N–Ti 2.32"], "packings_relaxed_with_the_potential": 80, "DFT's_other_packings_above_it_eV_per_molecule": [0.04, 0.07]}], "between_the_densities": {"molecules_per_nm²_with_the_lowest_energy_per_molecule": {"rev-vdW-DF2": 3.2, "r²SCAN+rVV10": 3.2, "optB88-vdW": 3.2, "BEEF-vdW": 4.48}, "one_density_is_within_0.05_eV_of_the_lowest_in_every_method": false, "energy_of_each_added_molecule_eV": {"from 3.20 to 3.74 per nm²": {"rev-vdW-DF2": -2.1, "r²SCAN+rVV10": -2.2, "optB88-vdW": -2.8, "BEEF-vdW": -1.4}, "from 3.74 to 4.48 per nm²": {"rev-vdW-DF2": -2.2, "r²SCAN+rVV10": -2.1, "optB88-vdW": -2.9, "BEEF-vdW": -2.2}}, "note": "An added molecule's energy is a small difference between two layers, which magnifies their errors several times."}, "structure_of_one_layer": {"molecules_per_nm²": 4.48, "cell_Å": [[-0.0, 10.77, 0.0], [-4.142, -0.828, 0.0], [0.0, 0.0, 48.0]], "atoms_Å": ["Ti -0.41 2.07 1.00 held", "N -2.49 1.66 1.00 held", "Ti -2.49 1.66 3.11 held", "N -0.41 2.07 3.11 held", "Ti -0.41 2.07 5.24", "N -2.48 1.65 5.24", "Ti -2.46 1.65 7.32", "N -2.91 3.74 7.39", "Ti -2.90 3.73 1.00 held", "N -0.83 4.14 1.00 held", "Ti -0.83 4.14 3.11 held", "N -2.90 3.73 3.11 held", "Ti -2.90 3.71 5.23", "N -0.83 4.14 5.23", "Ti -0.84 4.15 7.22", "N -1.24 6.20 7.37", "Ti -3.73 7.87 1.00 held", "N -1.66 8.28 1.00 held", "Ti -1.66 8.28 3.11 held", "N -3.73 7.87 3.11 held", "Ti -3.73 7.87 5.24", "N -1.66 8.29 5.24", "Ti -1.66 8.27 7.31", "N -2.07 -0.42 7.41", "Ti -2.07 -0.41 1.00 held", "N 0.00 0.00 1.00 held", "Ti 0.00 0.00 3.11 held", "N -2.07 -0.41 3.11 held", "Ti -2.07 -0.42 5.25", "N 0.00 -0.00 5.25", "Ti 0.00 -0.00 7.24", "N -0.41 2.08 7.40", "Ti -1.24 6.21 1.00 held", "N -3.31 5.80 1.00 held", "Ti -3.31 5.80 3.11 held", "N -1.24 6.21 3.11 held", "Ti -1.25 6.23 5.23", "N -3.32 5.80 5.23", "Ti -3.32 5.80 7.22", "N -3.73 7.86 7.41", "N -2.78 1.95 9.66", "C -1.95 2.20 10.84", "C -1.27 0.94 11.37", "C -0.57 1.18 12.71", "C 0.04 -0.07 13.33", "C 0.67 0.18 14.70", "C 1.26 -1.07 15.34", "C 1.88 -0.83 16.72", "C 2.47 -2.09 17.35", "C 3.09 -1.85 18.73", "C 3.68 -3.11 19.36", "C 4.29 -2.88 20.74", "C 4.88 -4.14 21.37", "C 5.48 -3.89 22.76", "C 6.07 -5.15 23.40", "C 6.65 -4.89 24.79", "C 7.24 -6.13 25.46", "C 7.78 -5.87 26.87", "C 8.37 -7.12 27.52", "H -3.51 1.27 9.86", "H -3.24 2.83 9.38", "H -2.54 2.64 11.67", "H -1.19 2.96 10.57", "H -2.03 0.14 11.49", "H -0.55 0.55 10.61", "H -1.31 1.61 13.42", "H 0.21 1.96 12.59", "H 0.80 -0.50 12.65", "H -0.75 -0.84 13.44", "H -0.09 0.62 15.38", "H 1.47 0.95 14.60", "H 2.02 -1.51 14.67", "H 0.47 -1.84 15.43", "H 1.12 -0.40 17.39", "H 2.67 -0.06 16.63", "H 1.68 -2.86 17.43", "H 3.24 -2.52 16.67", "H 3.88 -1.08 18.65", "H 2.32 -1.43 19.40", "H 2.89 -3.89 19.43", "H 4.45 -3.53 18.68", "H 5.07 -2.10 20.67", "H 3.51 -2.46 21.41", "H 5.66 -4.55 20.70", "H 4.10 -4.91 21.44", "H 4.70 -3.47 23.42", "H 6.27 -3.11 22.68", "H 6.86 -5.56 22.74", "H 5.29 -5.93 23.47", "H 7.44 -4.11 24.72", "H 5.86 -4.47 25.44", "H 8.06 -6.54 24.82", "H 6.47 -6.93 25.50", "H 8.54 -5.07 26.82", "H 6.96 -5.48 27.50", "H 9.20 -7.53 26.91", "H 7.62 -7.92 27.62", "H 8.77 -6.91 28.52", "N -1.70 8.23 9.64", "C -1.00 7.11 10.31", "C -0.93 7.15 11.83", "C -0.16 5.95 12.38", "C 0.08 6.01 13.88", "C 0.91 4.84 14.41", "C 1.21 4.93 15.90", "C 2.07 3.78 16.43", "C 2.38 3.89 17.92", "C 3.24 2.74 18.45", "C 3.57 2.86 19.94", "C 4.42 1.71 20.48", "C 4.76 1.85 21.96", "C 5.58 0.69 22.51", "C 5.94 0.84 23.99", "C 6.73 -0.34 24.54", "C 7.12 -0.20 26.01", "C 7.88 -1.41 26.56", "C 8.28 -1.25 28.03", "H -2.71 8.22 9.84", "H -1.33 9.14 9.94", "H 0.03 7.09 9.90", "H -1.47 6.18 9.96", "H -0.44 8.09 12.15", "H -1.96 7.17 12.26", "H 0.82 5.89 11.85", "H -0.70 5.02 12.11", "H -0.89 6.04 14.41", "H 0.59 6.96 14.13", "H 1.87 4.79 13.85", "H 0.39 3.88 14.19", "H 0.26 4.96 16.47", "H 1.72 5.89 16.12", "H 3.01 3.74 15.85", "H 1.55 2.81 16.23", "H 2.90 4.85 18.11", "H 1.43 3.93 18.49", "H 2.72 1.78 18.27", "H 4.18 2.69 17.87", "H 4.09 3.82 20.12", "H 2.62 2.92 20.51", "H 3.88 0.76 20.31", "H 5.36 1.64 19.89", "H 3.82 1.94 22.54", "H 5.30 2.81 22.12", "H 6.52 0.60 21.92", "H 5.03 -0.25 22.36", "H 5.01 0.96 24.58", "H 6.52 1.77 24.14", "H 6.14 -1.27 24.41", "H 7.65 -0.48 23.94", "H 6.20 -0.03 26.62", "H 7.74 0.71 26.14", "H 7.25 -2.31 26.44", "H 8.77 -1.58 25.94", "H 7.40 -1.13 28.67", "H 8.93 -0.37 28.17", "H 8.84 -2.13 28.39"]}, "run_times": ["rev-vdW-DF2 relaxation of a molecule in VASP, with the learned potential PET-MAD-S choosing the steps, 2 runs (58 atoms): 467 to 495 s each on 32 vCPUs (AMD EPYC).", "single points of a molecule in VASP, in rev-vdW-DF2, optB88-vdW, BEEF-vdW (58 atoms): 461 s on 32 vCPUs (AMD EPYC).", "single points of a molecule in VASP, in r²SCAN+rVV10 (58 atoms): 605 s on 32 vCPUs (AMD EPYC).", "search over packings with the learned potential PET-MAD-S and D3, 2 runs (156 to 172 atoms): 508 to 810 s each on 32 vCPUs (Intel Xeon).", "rev-vdW-DF2 relaxation in VASP, with the learned potential PET-MAD-S choosing the steps, 11 runs (56 to 172 atoms): 1,419 to 6,400 s each on 32 vCPUs (AMD EPYC, Intel Xeon).", "rev-vdW-DF2 relaxation in VASP, with the learned potential PET-MAD-S choosing the steps, 5 runs (24 to 40 atoms): 1,430 to 3,284 s each on 16 vCPUs (AMD EPYC, Intel Xeon).", "single points in VASP, in rev-vdW-DF2, optB88-vdW, BEEF-vdW, 5 runs (56 to 172 atoms): 2,160 to 11,495 s each on 32 vCPUs (AMD EPYC, Intel Xeon).", "single points in VASP, in rev-vdW-DF2, optB88-vdW, BEEF-vdW, 3 runs (24 to 40 atoms): 4,108 to 6,665 s each on 16 vCPUs (AMD EPYC).", "single points in VASP, in r²SCAN+rVV10, 6 runs (24 to 172 atoms): 6,192 to 20,037 s each on 32 vCPUs (AMD EPYC, Intel Xeon).", "single points in VASP, in rev-vdW-DF2, with spin, 3 runs (82 to 172 atoms): 1,097 to 3,730 s each on 32 vCPUs (AMD EPYC).", "search over packings with the learned potential PET-MAD-S and D3 (82 atoms): 467 s on 16 vCPUs (AMD EPYC)."]}